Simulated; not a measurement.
{"material": "R-3m Ba₂NF(0001) on R3m Sb₂TeSe₂(0001)", "family": "junctions of semiconductors and insulators", "design": {"substrate": "Sb2TeSe2", "film": "Ba2NF", "fit": 1}, "method": "One abrupt interface between two stoichiometric slabs in vacuum, at 0 K, with the film strained to the substrate. Indices are on the axes of each space group's standard setting. Each crystal was relaxed beforehand in r²SCAN+rVV10 in VASP. The learned potential PET-MAD ranked its faces and endings, and with D3 chose the arrangement, and but for magnetic metals and some other magnets set the film's thinning and inner displacements and each slab's far face, which DFT holds as they are. r²SCAN+rVV10 in our DFT code (PAW, 480 eV, dipole correction) relaxed up to 6 Å on each side of the interface, and the same atoms of each slab alone, for up to three pairs of endings. The values are those of the pair with the highest work of separation less the cost of its two cuts, which is the potential's less what the bare slabs gain in DFT. Band edges are those of the unstrained bulk crystals in HSE06, plus any spin–orbit shift, lined up by the atoms' potentials in each slab's middle, and followed to the interface along any field there. The spin–orbit shifts of Sb₂TeSe₂ are HSE06's own, on that build. They're how far the whole zone's edges move, against the mean potential, when the coupling is turned on. The spin–orbit shifts of Ba₂NF are from r²SCAN in VASP. A bare slab's levels follow its field only until a band edge reaches the Fermi level, but the dipole follows it all the way, as the joined cell's levels do.", "check_against_measurements": {"summary": "The valence offsets were compared with published measurements on 103 pairs, whatever face was measured, and the conduction offsets on 40, many of them derived from measured gaps. They were 0.91 and 0.93 eV off (root mean square). Half of the valence offsets were within 0.38 eV, but 19 missed by over 1 eV, and the worst by 3.9 eV. Sorted afterwards, those with a face that is said to be made neutral by a partly filled plane, or with a warning of a field, did no better than predicting no change, and those with a gap of over 6 eV were about 1.2 eV off. The work and the dipole are unchecked. About a fifth of the library was added after this comparison: most of its magnets, ordered alloys and semimetals, every crystal of over 24 atoms, and those with Pr, Nd or a noble gas.", "properties": {"valence offset": {"bar": "missed, with a mean error in a change of 0.92 eV, against a bar of 0.35 and 1.76 for predicting no change", "least_change_taken_as_resolved": "0.95 eV"}, "conduction offset": {"bar": "missed, with a mean error in a change of 0.70 eV, against a bar of 0.35 and 1.42 for predicting no change", "least_change_taken_as_resolved": "0.95 eV"}}}, "known_limit": "Our DFT code often warns that a k-mesh, which is shifted off Γ, lacks the crystal's symmetry. For 107 bulk crystals with that warning, the HSE06 gaps were within 0.1 eV of VASP's. Its effect on the slabs is untested.", "warnings": ["Nothing tests how far the two crystals would react in time, or whether this interface could be grown. Other faces, endings or oxygen contents can give very different values."], "caution": "Some of these results are doubtful; see the notes after them.", "substrate": {"formula": "Sb2TeSe2", "space_group": "R3m", "lattice_lengths_A": [4.113, 4.113, 29.757], "face": "(0001)", "cells_in_the_ending": 1, "outer_planes_before_relaxing": "Te, Sb at 1.8 Å", "on_the_relaxed_bare_face": "each element's outermost atom lies at a depth of 0.0 Å for Te, 1.8 Å for Sb and 3.6 Å for Se", "hse06_gap_eV": 0.33, "r2scan_rvv10_gap_without_spin_orbit_coupling_eV": 0.57, "spin_orbit_coupling_included": true, "bare_ionisation_energy_eV": null, "bare_electron_affinity_eV": null}, "film": {"formula": "Ba2NF", "space_group": "R-3m", "lattice_lengths_A": [3.977, 3.977, 19.709], "face": "(0001)", "cells_in_the_ending": 2, "outer_planes_before_relaxing": "F, Ba₂ at 1.8 Å", "on_the_relaxed_bare_face": "each element's outermost atom lies at a depth of 0.0 Å for F, 1.2 Å for Ba and 2.6 Å for N", "note": "The lattice lengths are the unstrained crystal's, and the bare levels the strained film's.", "hse06_gap_eV": 1.84, "r2scan_rvv10_gap_without_spin_orbit_coupling_eV": 1.1, "spin_orbit_coupling_included": true, "bare_ionisation_energy_eV": 3.21, "bare_electron_affinity_eV": 1.37}, "fit": "2 cells of Ba₂NF(0001) on 2 of Sb₂TeSe₂(0001), with [11-20] along [1-210], in 29.3 Å² and 62 atoms; the film is strained by +3.4% and +3.4% in the plane and −4.2% along its normal", "values": {"valence_offset_eV": 0.3, "conduction_offset_eV": 1.81, "work_of_separation_J_per_m2": 0.51, "shortest_distance_across_A": 3.26, "interface_dipole_eV": -1.44, "alignment": "staggered (type II), with the lower conduction edge in Sb₂TeSe₂ and the higher valence edge in Ba₂NF"}, "standard_errors": {"valence_offset_eV": 0.12, "conduction_offset_eV": 0.12, "interface_dipole_eV": 0.12}, "definitions": {"valence_offset_eV": "The film's valence edge less the substrate's.", "conduction_offset_eV": "The film's conduction edge less the substrate's.", "work_of_separation_J_per_m2": "The energy to part the interface into two relaxed slabs, with the film still strained.", "shortest_distance_across_A": "The shortest distance between an atom of the substrate and one of the film.", "interface_dipole_eV": "How far joining raises the film's levels against the substrate's, from where a common vacuum level puts them.", "standard_errors": "Rough allowances for tied endings, a field in a slab, charge in r²SCAN's bands or a semimetal's gap on the k-mesh. They aren't statistical, and leave out the method's own error."}, "search": ["the learned potential PET-MAD, with D3's dispersion, relaxed 32 placings, and has a work of separation of 0.55 J/m² for this one", "Sb₂TeSe₂ ends, before relaxing and in one cell of its face, in Te, Sb at 1.8 Å", "Ba₂NF(0001) is made neutral by a partly filled outer plane, and ends, before relaxing and in 2 cells of its face, in F, Ba₂ at 1.8 Å"], "other_endings": [], "bonding": "shortest distance across 3.26 Å (F–Te, the film's atom first); contacts within 1.17 times their covalent radii and 0.7 Å of both atoms' shortest: none", "structure": {"cell_A": [[4.113, 0.0, 0.0], [0.0, 7.125, 0.0], [0.0, 0.0, 67.2]], "symbols": "Se Sb Se Sb Te Se Sb Se Sb Te Se Sb Se Sb Te Se Sb Se Sb Te Se Sb Se Sb Te Se Sb Se Sb Te F Ba Ba N N Ba Ba F F Ba Ba N N Ba Ba F F Ba Ba N N Ba Ba F F Ba Ba N N Ba Ba F", "substrate_atoms": 30, "positions_from_the_learned_potential_A": [[0.01, 2.37, 6.83], [2.06, 3.56, 8.33], [2.06, 1.19, 10.16], [0.0, 2.37, 12.01], [0.0, 0.0, 13.78], [2.06, 1.19, 16.76], [4.11, 2.37, 18.27], [0.0, 0.0, 20.08], [2.06, 1.19, 21.92], [0.0, 2.37, 23.69], [0.0, 0.0, 26.68], [2.06, 1.19, 28.19], [4.1, 2.4, 30.05], [4.11, 7.11, 31.85], [2.04, 1.15, 33.59], [2.06, 5.94, 6.83], [0.0, 7.12, 8.33], [0.01, 4.75, 10.16], [2.06, 5.94, 12.01], [2.06, 3.56, 13.78], [0.0, 4.75, 16.76], [2.06, 5.94, 18.27], [2.06, 3.56, 20.08], [0.0, 4.75, 21.92], [2.06, 5.94, 23.69], [2.06, 3.56, 26.68], [4.11, 4.75, 28.19], [2.05, 5.91, 29.99], [2.05, 3.56, 31.85], [4.11, 4.79, 33.65], [2.01, 3.57, 60.37], [2.01, 5.84, 59.07], [4.07, 2.49, 59.2], [4.07, 4.73, 57.72], [2.01, 1.16, 57.49], [4.06, 0.03, 56.17], [2.0, 3.49, 56.19], [4.07, 2.35, 54.34], [2.01, 5.92, 54.34], [4.06, 4.73, 52.65], [2.01, 1.17, 52.65], [2.01, 3.54, 51.19], [4.07, 7.1, 51.19], [2.01, 5.92, 49.74], [4.06, 2.36, 49.74], [2.01, 1.17, 48.04], [4.07, 4.73, 48.04], [2.01, 3.54, 46.36], [4.06, 7.11, 46.36], [4.07, 2.35, 44.9], [2.01, 5.92, 44.9], [4.06, 4.73, 43.44], [2.01, 1.17, 43.44], [4.07, 7.1, 41.75], [2.01, 3.54, 41.75], [4.09, 2.38, 39.82], [2.02, 5.89, 39.87], [2.02, 1.14, 38.35], [4.08, 4.74, 38.59], [2.03, 3.49, 36.85], [4.09, 0.03, 36.91], [4.09, 2.36, 35.87]], "relaxed_positions_A": [[0.01, 2.37, 6.83], [2.06, 3.56, 8.33], [2.06, 1.19, 10.16], [0.0, 2.37, 12.01], [0.0, 0.0, 13.78], [2.06, 1.19, 16.76], [4.11, 2.37, 18.27], [0.0, 0.0, 20.08], [2.06, 1.19, 21.92], [0.0, 2.37, 23.69], [0.0, 0.0, 26.68], [2.06, 1.19, 28.19], [4.11, 2.41, 30.08], [4.11, 7.1, 31.88], [2.05, 1.16, 33.63], [2.06, 5.94, 6.83], [0.0, 7.12, 8.33], [0.01, 4.75, 10.16], [2.06, 5.94, 12.01], [2.06, 3.56, 13.78], [0.0, 4.75, 16.76], [2.06, 5.94, 18.27], [2.06, 3.56, 20.08], [0.0, 4.75, 21.92], [2.06, 5.94, 23.69], [2.06, 3.56, 26.68], [4.11, 4.75, 28.19], [2.05, 5.91, 30.03], [2.05, 3.56, 31.84], [4.11, 4.79, 33.68], [2.03, 3.57, 60.18], [2.02, 5.84, 58.89], [4.08, 2.48, 59.02], [4.08, 4.72, 57.54], [2.03, 1.16, 57.31], [4.08, 0.02, 55.98], [2.02, 3.48, 56.0], [4.08, 2.35, 54.15], [2.03, 5.91, 54.15], [4.08, 4.73, 52.47], [2.02, 1.16, 52.47], [2.03, 3.54, 51.0], [4.09, 7.1, 51.0], [2.02, 5.91, 49.55], [4.08, 2.35, 49.55], [2.03, 1.16, 47.86], [4.08, 4.72, 47.86], [2.02, 3.54, 46.17], [4.08, 7.1, 46.17], [4.09, 2.35, 44.71], [2.03, 5.91, 44.71], [4.08, 4.73, 43.26], [2.02, 1.16, 43.26], [4.08, 7.1, 41.56], [2.03, 3.54, 41.56], [4.09, 2.38, 39.8], [2.03, 5.9, 39.85], [2.03, 1.14, 38.33], [4.08, 4.75, 38.52], [2.03, 3.51, 36.83], [4.09, 0.03, 36.91], [4.09, 2.36, 35.86]], "largest_force_eV_per_A": 0.019}, "notes_on_the_results": {"warnings": ["The slab of Sb₂TeSe₂ carries a field, by which its levels are put 0.81 eV lower at the interface than in its middle. The values are less sure for that.", "In the slab of Sb₂TeSe₂, the elements' potentials have shifted from the bulk's by amounts that differ by 0.32 eV, and their mean places its edges.", "Spin–orbit coupling may close or invert Sb₂TeSe₂'s gap, so its edges may be out by a few tenths of an eV.", "The slab of Ba₂NF carries a field, by which its levels are put 0.15 eV higher at the interface than in its middle. The values are less sure for that.", "Alone, the slab of Ba₂NF has states deep in its gap, as a face that isn't fully reconstructed does. Its bare levels, the dipole and the work may therefore be far from a real surface's, and so may the line-up where the crystals hardly bond.", "The joined cell has next to no gap in r²SCAN, so the offsets depend on how the states there are filled.", "The comparison with measurements had no search of the whole zone, and took every spin–orbit shift from r²SCAN, so it doesn't test how the edges of Sb₂TeSe₂ are found here."], "why_null": "Values of bare_ionisation_energy_eV and bare_electron_affinity_eV that aren't known to be sound are left out."}, "run_times": ["structure search with the learned potential PET-MAD and D3 (62 atoms): 82 s on 16 vCPUs (Intel Xeon).", "r²SCAN+rVV10 potentials and edges of a bulk crystal in our DFT code, 2 runs (4 to 5 atoms): 5 to 6 s each on 16 vCPUs (AMD EPYC).", "HSE06 band edges of a bulk crystal in our DFT code, 2 runs (4 to 5 atoms): 5 to 21 s each on 16 vCPUs (AMD EPYC, Intel Xeon).", "r²SCAN+rVV10 relaxation of a slab in our DFT code, 3 runs (30 to 62 atoms): 34 to 498 s each on 16 vCPUs (Intel Xeon).", "r²SCAN+rVV10 single point of a slab in our DFT code, 3 runs (30 to 62 atoms): 46 to 219 s each on 16 vCPUs (Intel Xeon).", "HSE06 band edges of Sb₂TeSe₂, at listed points and over the zone, in our DFT code (5 atoms): 22 s on 16 vCPUs (Intel Xeon).", "HSE06 band edges of Sb₂TeSe₂ over the zone, without and with spin–orbit coupling, each started from r²SCAN, in our DFT code (5 atoms): 251 s on 16 vCPUs (Intel Xeon).", "HSE06 band edges of Ba₂NF, at listed points and over the zone, in our DFT code (4 atoms): 12 s on 16 vCPUs (Intel Xeon)."]}